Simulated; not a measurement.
{"formula": "BaMnS3", "space_group": "C2/c", "property": "effective masses", "method": {"name": "r²SCAN without spin–orbit coupling or phonons, as the bare bands' conductivity masses, averaged over each edge's carriers at 300 K", "program": "The DFT code and BoltzTraP2 26.3.1", "known_error": "We have no test on magnets, whose masses depend strongly on the functional."}, "notes": ["A carrier's mass is the harmonic mean over directions.", "The distance to the next band is the least at one k-point, among the states within 0.1 eV of the edge.", "The moments are held in their order, which a real crystal may have lost at 300 K. Another order, even of nearly the same energy, can halve or double a heavy mass.", "The remaining notes are on the crystal's structure and ground state.", "r²SCAN can choose the wrong magnetic order, or give one to a crystal that really has none."], "caution": "Some of these results are doubtful; see the notes after them.", "values": {"electron_mass_mₑ": 1.1, "electron_masses_by_direction_mₑ": {"at 9° from the normal to the ab plane": 0.62, "along b": 1.7, "at 9° from a": 2.3}, "electron_density_of_states_mass_mₑ": 1.6, "effective_density_of_conduction_states_at_300_K_per_cm3": 4.8e+19, "distance_to_the_next_conduction_band_of_its_spin_eV": 0.06, "hole_mass_mₑ": 1.2, "hole_masses_by_direction_mₑ": {"along b": 0.81, "at 12° from a": 1.1, "at 12° from the normal to the ab plane": 2.9}, "hole_density_of_states_mass_mₑ": 1.7, "effective_density_of_valence_states_at_300_K_per_cm3": 5.7e+19, "distance_to_the_next_valence_band_of_its_spin_eV": 0.06}, "structure": {"cell": {"a": 6.718, "b": 11.579, "c": 5.799, "beta": 95.7}, "sites": [["Ba", "4e", 0, 0.3317, 0.25], ["Mn", "4a", 0, 0, 0], ["S", "4e", 0, 0.8402, 0.25], ["S", "8f", 0.2393, 0.0787, 0.2778]], "relaxed_in": "r²SCAN", "starting_structure": "a guess, made by putting other elements into another crystal's structure, and relaxing or resizing it with learned potentials"}, "ground_state": {"method": "r²SCAN", "program": "dft", "energy_above_hull_meV_per_atom": 0, "magnetic_order": "antiferromagnetic"}, "notes_on_the_results": {"notes": ["The gap of these bands, 0.48 eV, is well under HSE06's, 0.85, but HSE06 can overstate the gaps of such compounds, so either may be the nearer.", "The real crystal may be a metal, without these band edges.", "The magnetic cell is twice as large as the crystal's primitive cell. That folds the bands, so the next band can be the same one, brought from another wavevector.", "The remaining notes are on the crystal's structure and ground state.", "The crystal's relaxation began in space group Cc with 10 atoms in the primitive cell, and ended within 0.03 Å of the higher symmetry of space group C2/c.", "Without a U, the gap in r²SCAN of a compound with moments on an open d shell can be several times too narrow."]}, "run_times": {"this_property": ["r²SCAN single point with band energies, 6 runs (20 atoms, 84 k-points, spin-polarised): from 13 s (bands at 1 k-point) to 2.0 min (bands at 260 k-points) on 16 vCPUs, summing to 8.4 min.", "BoltzTraP2, band interpolation and Boltzmann transport (20 atoms, 18 bands, 533 irreducible k-points): 6 s on 4 vCPUs (Intel Xeon).", "Together these used 2.3 vCPU-hours."]}}